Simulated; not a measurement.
{"title": "Diffusion of Rh through IrSi, as an interstitial", "series": ["Guests in IrSi, between the sites", "Rh in silicides, between the sites"], "method": "Plane-wave PAW DFT in our DFT code, in a neutral periodic cell of the ideal crystal, of fixed size, at 0 K, with no zero-point energy or spin–orbit coupling. The learned potential PET-OMat-S 1.0 proposed starting structures, and gives none of the values. r²SCAN relaxed them with quicker settings: a 2×2×2 k-mesh, a smearing of 0.2 eV, coarser grids, larger cores for a host's late metals, and plane waves that fade out around 390 eV. r²SCAN's energies are single points at those structures, on a 6×6×5 mesh (interpolated from a coarser one) with that cutoff at 570 eV and a search for lower electronic and magnetic states, and are extrapolated from a smearing of 0.1 eV to none. PBEsol, RPBE and optB86b-vdW gave single points on the coarse mesh, with spin only where r²SCAN has moments and with those structures stretched to each one's own lattice, and take r²SCAN's correction for the mesh.", "search": "The potential found 16 forms and tried 73 paths between them. r²SCAN then made 25 relaxations, screened the saddles that could matter by single points, and made 11 climbing-image elastic bands, from bent starts. No saddle's vibrations were calculated. The search lets the guest push out a host atom that stays near, but adds no other defect to the ideal crystal. This is diffusion through the perfect lattice, while in a real film grain boundaries are often much faster.", "definitions": "The migration barrier is the highest saddle of the lowest path found on which the guest can travel without end, over the defect's lowest form. The highest saddle over the guest's own element is the solution energy plus the barrier. The guest comes from face-centred cubic Rh. A relaxation volume is by how much the defect would swell the crystal at a fixed shape (which the bulk modulus also assumes), and directions are on the conventional cell's three axes.", "known_errors": "Interstitials' barriers in compounds haven't been checked against measurements. In tests, a final mesh 1.6 times as dense moved 9 barriers by 0.01 eV on average (0.4% of their size, and 0.03 eV at most), and 21 vacancies' formation energies by 0.03 eV on average (1.4% of their size, and 0.13 eV at most). Cells of twice the size moved 14 barriers by 0.09 eV on average (3.0% of their size, and 0.39 eV at most), and 12 vacancies' formation energies by 0.07 eV on average (2.3% of their size, and 0.29 eV at most). VASP in our DFT code's place moved 7 barriers by 0.01 eV on average (0.3% of their size, and 0.02 eV at most), and 4 vacancies' formation energies by 0.01 eV on average (0.3% of their size, and 0.02 eV at most). The search can miss a lower path or form. Of 53 routes that a test searched again, twice as hard and with other potentials, 4 ended with a saddle or a resting form over 0.1 eV lower, and 2 with one that much higher, by up to 23% of the barrier. ", "host": {"name": "IrSi", "structure": "MnP type", "space_group": "Pnma (62)", "r²SCAN lattice constants, Å": [5.54, 3.259, 6.265], "r²SCAN bulk modulus, GPa": 242, "supercell": "96 sites, at least 11.61 Å from their images", "formation energy, eV per atom": {"r²SCAN": -0.73, "PBEsol": -0.73, "RPBE": -0.66, "optB86b-vdW": -0.65}, "r²SCAN mean Bader charges, e": {"Ir": -1.32, "Si": 1.32}, "r²SCAN chemical potentials, in eV from the pure elements'": {"Ir-rich": {"Ir": 0.0, "Si": -1.46}, "Si-rich": {"Ir": -1.46, "Si": 0.0}}}, "values": {"migration barrier, eV": {"r²SCAN": 1.61, "PBEsol": 1.53, "RPBE": 1.58, "optB86b-vdW": 1.68}, "solution energy, eV": {"r²SCAN": 1.81, "PBEsol": 1.8, "RPBE": 1.57, "optB86b-vdW": 1.61}, "highest saddle over the guest's own element, eV": {"r²SCAN": 3.42, "PBEsol": 3.34, "RPBE": 3.16, "optB86b-vdW": 3.28}, "directions": "That barrier is for travel along [0 1 0] or any equivalent.", "migration barrier in all three dimensions, eV": {"r²SCAN": 2.45, "PBEsol": 2.51, "RPBE": 2.34, "optB86b-vdW": 2.42}, "with the guest never resting on a host atom's site": {"lowest such form over the lowest of all, eV": {"r²SCAN": 0.03, "PBEsol": 0.0, "RPBE": 0.08, "optB86b-vdW": 0.03}, "migration barrier from that form, eV": {"r²SCAN": 2.11, "PBEsol": 2.19, "RPBE": 1.99, "optB86b-vdW": 2.1}}, "agreement": "r²SCAN, PBEsol, RPBE and optB86b-vdW put the migration barrier from 1.53 to 1.68 eV, a spread of 9% of r²SCAN's value."}, "rates": {"about": "Each is log₁₀ of a rate in s⁻¹, as ν exp(−E/kT) with that functional's energy. ν is 4.2 THz, the frequency in a sine-shaped well of the limiting hop's r²SCAN height, length and mass. That leaves out the entropy and the number of equivalent hops, which can add two or more decades, and an error of 0.1 eV is 0.75 decades at 400 °C.", "one interstitial's passages over the highest saddle": {"100 °C": {"r²SCAN": -9.1, "PBEsol": -8.1, "RPBE": -8.7, "optB86b-vdW": -10.0}, "400 °C": {"r²SCAN": 0.6, "PBEsol": 1.1, "RPBE": 0.8, "optB86b-vdW": 0.1}, "800 °C": {"r²SCAN": 5.1, "PBEsol": 5.4, "RPBE": 5.2, "optB86b-vdW": 4.8}}}, "the lowest form, in r²SCAN": {"form": "The guest is on a site of Ir, 0.24 Å from its centre. An atom of Ir (2.8 Å from the guest) lies off the sites, 2.26 Å from an atom of Si.", "guest's nearest atoms' distances, Å": {"Si": [2.39, 2.46, 2.46, 2.57, 2.58, 2.92], "Ir": [2.78, 2.8, 2.91, 2.91, 3.05]}, "guest's Bader charge, e": -0.5, "guest's Bader volume, Å³": 16.1, "guest's moment, μB": 0.0, "relaxation volume, Å³": 19.3, "atoms around the guest (x y z from it, Å)": "Si 1.70 0.12 -1.69; Si -1.82 -1.47 -0.75; Si 1.07 1.93 1.10; Si 0.95 -1.79 1.57; Si -1.76 1.75 -0.70; Ir 0.97 0.23 2.59; Ir 2.73 0.08 0.61; Ir -2.81 0.14 0.74; Ir -0.06 -1.62 -2.42; Si -1.32 0.18 2.60; Ir -0.07 1.88 -2.40; Ir -0.13 -3.24 0.13"}, "the highest saddle, in r²SCAN": {"on a hop in which": "the guest moves 1.83 Å and an atom of Si moves 1.77 Å", "guest's nearest atoms' distances, Å": {"Si": [2.24, 2.27, 2.66, 2.74], "Ir": [2.56, 2.65, 2.68, 2.76]}, "guest's Bader charge, e": -0.68, "guest's Bader volume, Å³": 15.9, "guest's moment, μB": 0.0, "relaxation volume, Å³": 17.2, "atoms around the guest (x y z from it, Å)": "Si 0.53 -0.56 -2.10; Si -2.04 0.88 0.49; Ir -0.79 -0.86 2.28; Ir 2.09 -0.75 1.43; Si 0.26 2.63 -0.36; Ir -0.77 1.44 -2.13; Si -1.70 -2.11 0.41; Ir 2.02 1.21 -1.44; Ir -0.74 2.38 1.83; Ir -0.80 -2.41 -1.80; Si 0.97 0.87 2.85; Ir 1.97 -2.37 -1.39; Ir 2.02 2.41 1.32"}, "path": {"about": "Energies here are r²SCAN's with the quicker settings, over form A, which is the lowest with the final ones. These hops can be repeated without end, and each round advances the guest by 3.26 Å along [0 1 0] on average.", "forms": {"A": {"energy, eV": 0.0, "form": "The guest is on a site of Ir, 0.24 Å from its centre. An atom of Ir (2.8 Å from the guest) lies off the sites, 2.26 Å from an atom of Si."}, "B": {"energy, eV": 0.01, "form": "The guest lies off the sites, 1.89 Å from the nearest."}, "C": {"energy, eV": 1.38, "form": "The guest is on a site of Si, 0.32 Å from its centre. An atom of Si lies off the sites, 2.21 Å from the guest."}}, "hops": [{"from": "B", "to": "C", "in which": "the guest moves 1.83 Å and an atom of Si moves 1.77 Å", "top, eV": 1.6}, {"from": "C", "to": "B", "in which": "the guest moves 1.83 Å and an atom of Si moves 1.77 Å", "top, eV": 1.6}]}, "run_times": ["r²SCAN relaxation of the perfect supercell, in our DFT code (96 atoms): 40 s on 16 vCPUs (AMD EPYC).", "r²SCAN single points at the full cutoff, on the fine mesh with a search for lower electronic states, and on the coarse mesh, in our DFT code, 6 runs (96 to 97 atoms): 32 to 48 s each on one H100.", "single points in PBEsol, RPBE, optB86b-vdW, in our DFT code, 2 runs (96 to 97 atoms): 12 to 47 s each on one H100.", "relaxations of a reference crystal or molecule in each functional, in our DFT code, 8 runs (1 to 8 atoms): 8 to 105 s each on 8 vCPUs (AMD EPYC, Intel Xeon).", "a search for forms and paths with the learned potential PET-OMat-S 1.0, which only proposes structures (97 atoms): 715 s on 8 vCPUs (Intel Xeon).", "a stretch of the search for the lowest path, which is many r²SCAN relaxations and elastic bands, in our DFT code (97 atoms): 268 s on one H100."]}